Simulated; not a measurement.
{"property": "structure and energy of a dislocation's core", "host": "AlAs", "host_structure": "zinc-blende", "dislocation": "perfect screw dislocation", "burgers_vector": "1/2⟨110⟩, 4.02 Å long", "line": "⟨110⟩", "form": "glide set, reconstructed with a double period", "series": "The perfect screw dislocation by host and by form, and the dislocations of AlAs.", "cell": "A periodic cell of 288 atoms, 8.0 Å long along the line, has two straight dislocations of opposite sign. Each lies 20 Å from the nearest other, and the cell was strained to cancel its mean stress, except along the line. They were begun undissociated, and the cell is too small for widely split partials.", "method": "Plane-wave PAW DFT, at 0 K, with no vibrations or spin–orbit coupling. Every run has a cutoff of 330 eV (the middle of its fade, and below the program's default for many elements), with the DFT code's larger frozen core for As, and Gaussian smearing of 0.01 eV. r²SCAN relaxed the structures, at its own lattice. The values in HSE06 and a dielectric-dependent r²SCAN hybrid (12.1% exact exchange, which is 1/ε∞ in r²SCAN) are single points on those. Each supercell's energy follows the DFT code's search for lower electronic states, magnetic ones included. Forces are under 0.005 eV/Å on a 1×1×2 k-mesh that is shifted by a quarter step. The final energies and bands are on Γ-centred meshes, of 1×1×6 in r²SCAN, and 1×1×4 in HSE06 and the dielectric-dependent r²SCAN hybrid.", "search": "Classical potentials, fitted to other crystals of this sort or to this one, relaxed 7580 starts from elasticity, some after heating. DFT relaxed 2 of their low or well-known forms. It also relaxed 3 from further searches in this crystal or its relatives, by DFT or with a potential's help. The learned potential PET-MAD then relaxed 480 random leaps from the lowest, and DFT relaxed 2 of its other forms. Only neutral, stoichiometric cells of this period were tried.", "definition": "Energies are for each Å of one dislocation, as the mean of the two. The excess is over the same atoms in the perfect crystal, and depends on this cell. The core's energy is that less the array's anisotropic elastic energy, such that a lone dipole of width d along x has 2 E_core + 2 K ln(d/b). So it depends on the choice of b as the core's radius. The excess volume is the cell's over the crystal's for the same atoms, at the crystal's length along the line. Forms are compared by the core's energy, with r²SCAN's elastic energies in every method.", "known_errors": "This kind of calculation missed its check against measurements. Only 4 of 11 HSE06 level depths were within a factor of 1.5 (median error 61%), and those of partials in CdTe, ZnSe and GaN, which charge each other in these cells, were 680–850% too deep. r²SCAN matched 9 of 11 imaged forms, no better than guessing, missing AlN's edge and GaN's mixed core. Two spacings in CdTe were 1% and 11% too wide. Energies and bond lengths are unchecked. For the lowest forms of 12 partials and Lomer dislocations, a cell with 1.8 times the atoms changed the core's energy by 0.005 eV/Å (2%) on average, and the array's HSE06 gap by 0.05 eV (5%). Split and metallic cores can change several times as much. In 19 random cases, twice as many leaps from another seed found a lower form twice, by up to 0.015 eV/Å (4%), and once missed the first search's, by 0.07 eV/Å (12%). In 58 tests of r²SCAN, PBEsol and RPBE on small cells, these settings gave forces within 0.5% of those at 600 eV with the default cores.", "doubts": ["Some of these results are doubtful; see the notes after them."], "excess_energy_eV_per_ang": {"r²SCAN": 0.841, "HSE06": 0.826, "dielectric-dependent r²SCAN hybrid": 0.872}, "in_r²SCAN": {"core_energy_eV_per_ang": 0.474, "elastic_energy_eV_per_ang": 0.367, "prefactor_K_eV_per_ang": 0.336, "excess_volume_ang3_per_ang": 2.2, "crystal": {"lattice_ang": {"a": 5.68}, "stiffness_GPa": {"C11": 116, "C12": 55, "C44": 58}}}, "forms": {"energy_over_r²SCAN's_lowest_form_eV_per_ang": {"first core: a bonding that the learned potential proposed, split or spread over 8 Å; second core: a bonding that the learned potential proposed, split or spread over 12 Å": {"r²SCAN": 0.0, "HSE06": 0.0, "dielectric-dependent r²SCAN hybrid": 0.0}, "shuffle set, in the middle of a six-membered ring (rings as seen along the line)": {"dielectric-dependent r²SCAN hybrid": 0.02}}, "caution": "Some of these results are doubtful; see the notes after them.", "notes_on_the_results": {"caution": ["The forms' two cores ended from 19 to 21 Å apart along x. The elastic term makes up for that only roughly: one 60° core of Si differed by 0.06 eV/Å (18%) between 17 and 21 Å."]}}, "Kohn_Sham_levels": {"about": "In eV above the perfect crystal's valence edge, as the potential at the atoms farthest from the cores places it, and at the mesh's k-points. Each lowest_empty_level includes any fall that r²SCAN finds on a mesh with 3×3 points across the line, which catches valleys away from Γ. They include the shifts from the array's strain. Where has_gap is false, bands overlap or are partly filled. bands has up to four filled and four empty ones that reach into the gap (in a magnetic cell each is one spin's), each as its lowest and highest level, its filling, and at its end nearest mid-gap its shares within 2.3 bonds of each core (where an even spread gives 0.11).", "r²SCAN": {"crystal's_gap": 1.81, "highest_filled_level": 0.23, "lowest_empty_level": 1.44, "has_gap": true}, "HSE06": {"crystal's_gap": 2.09, "highest_filled_level": 0.23, "lowest_empty_level": 1.82, "has_gap": true, "bands": [[-0.15, 0.07, 1.0, 0.5, 0.06], [-0.12, 0.1, 1.0, 0.17, 0.15], [-0.09, 0.11, 1.0, 0.1, 0.12], [-0.06, 0.23, 1.0, 0.16, 0.16], [1.84, 2.06, 0.0, 0.42, 0.44], [1.86, 2.06, 0.0, 0.36, 0.53], [2.01, 2.88, 0.0, 0.26, 0.09]]}, "dielectric-dependent r²SCAN hybrid": {"crystal's_gap": 2.35, "highest_filled_level": 0.24, "lowest_empty_level": 1.99, "has_gap": true}}, "structure_in_r²SCAN": {"about": "z is along the line, and y normal to {111}. The atoms nearest to a core are given as element, x, y and z in Å from its middle, and Löwdin charge in e (less the cell's mean). Atoms count as bonded within 1.2 times the crystal's bond, and like ones that share no unlike neighbour within 1.22 times their covalent radii's sum and 1.4 bonds (1.5 if both lack a neighbour).", "cell_ang": [[21.29, -19.68, 2.01], [20.67, 19.68, -2.01], [0.0, 0.0, 8.03]], "one of the two cores": {"period_ang": 8.03, "in_8.03_ang_of_line": {"rings_of_3_4_5_or_7_atoms": {"5": 4, "7": 8}, "atoms_without_their_four_usual_neighbours": {"Al bonded to 1 Al and 3 As": 2, "As bonded to 3 Al and 1 As": 2}}, "shortest_and_longest_bonds_ang": {"Al–As": [2.4, 2.6], "As–As": [2.6, 2.6], "Al–Al": [2.74, 2.74]}, "least_and_greatest_bond_angle_deg": [91, 127], "least_and_greatest_Voronoi_volume_percent_over_the_crystal's": [-3.9, 7.7], "atoms": ["As 0.62 -0.44 6.92 -0.17", "As 0.63 -0.44 4.32 -0.17", "Al -1.06 0.72 0.23 0.16", "Al -1.04 0.75 2.97 0.16", "Al 2.77 0.49 7.88 0.36", "Al 0.52 -2.78 3.35 0.36", "Al 2.86 0.52 4.07 0.35", "Al 0.52 -2.87 7.17 0.35", "As -3.16 -0.19 3.90 -0.37", "As -0.93 3.04 7.32 -0.37", "As -3.27 -0.25 7.97 -0.35", "As -0.92 3.17 3.26 -0.35", "As 3.85 -0.33 1.91 -0.34", "As 1.65 -3.52 1.29 -0.34", "As 2.62 2.89 0.61 -0.36", "As -1.78 -3.48 2.61 -0.36", "As 2.63 2.94 4.65 -0.36", "As -1.83 -3.51 6.60 -0.36", "Al -3.04 -2.62 4.48 0.36", "Al -3.03 -2.66 0.48 0.36", "Al 1.39 3.79 6.78 0.36", "Al 1.43 3.78 2.74 0.36", "As 4.09 -0.36 5.95 -0.35", "As 1.77 -3.74 5.28 -0.35", "Al -4.33 0.63 5.88 0.36", "Al -2.10 3.86 5.35 0.36", "Al -4.43 0.59 1.90 0.35", "Al -2.10 3.97 1.29 0.35"]}}, "notes_on_the_results": {"doubts": ["The lowest form here is split into two 30° partials, more widely at one core than at the other, and its energy is their mean. "]}, "run_times": ["r²SCAN relaxations of a clean dipole's atoms and cell, in the DFT code, 5 runs (288 atoms): 288 to 1,803 s each on 16 vCPUs (AMD EPYC, Intel Xeon).", "r²SCAN band edges of a clean dipole, in the DFT code, 2 runs (288 atoms): 37 to 46 s each on 16 vCPUs (AMD EPYC).", "r²SCAN band edges of a clean dipole, in the DFT code (288 atoms): 22 s on one H200.", "r²SCAN single point of a clean dipole, with a search for lower electronic states, in the DFT code (288 atoms): 202 s on 16 vCPUs (AMD EPYC).", "HSE06 single point of a clean dipole, with a search for lower electronic states, in the DFT code (288 atoms): 28 s on one H200.", "dielectric-dependent r²SCAN hybrid single point of a clean dipole, with a search for lower electronic states, in the DFT code (288 atoms): 40 s on one H200.", "a search for other forms of the cores, with the learned potential PET-MAD, 3 runs (288 atoms): 442 to 623 s each on 16 vCPUs (AMD EPYC, Intel Xeon).", "r²SCAN single point of the perfect supercell, with a search for lower electronic states, in the DFT code (288 atoms): 151 s on 16 vCPUs (AMD EPYC).", "HSE06 single point of the perfect supercell, with a search for lower electronic states, in the DFT code (288 atoms): 22 s on one H200.", "dielectric-dependent r²SCAN hybrid single point of the perfect supercell, with a search for lower electronic states, in the DFT code (288 atoms): 31 s on one H200."]}